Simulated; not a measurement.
{"material": "amorphous La₅₉Si₄₁ oxynitride with 24% N", "family": "silicate, aluminate and oxynitride glasses", "design": {"Al": 0, "Mg": 0, "Sr": 0, "La": 59, "Y": 0, "Sc": 0, "Ta": 0, "Ti": 0, "nitrogen": 24}, "nominal_atomic_percent": {"La": 23.39, "Si": 16.25, "O": 45.87, "N": 14.48}, "method": "One small cell of this glass, which a learned potential quenched from the melt. r²SCAN in the DFT code relaxed the atoms without spin, in a cell whose volume the potential had set, and HSE06 was run on the result. A gap lies between a cell's highest filled and lowest empty levels at Γ, so tail and defect states count. The formation energy is from the elements' crystals and O₂ and N₂ molecules, with no correction. The quench is many orders of magnitude faster than any real melt's, and the glass has no hydrogen or pores, so a deposited film may be denser or lighter. This composition may crystallise, unmix or lose nitrogen when it is really melted.", "check_against_measurements": "None of these values has been checked against measurements.", "atoms_in_the_cell": {"La": 19, "N": 11, "O": 38, "Si": 13}, "shows_crystalline_order": false, "formation_energy_ev_per_atom": -2.955, "r2scan_gap_ev": 3.15, "hse06_gap_ev": 4.051, "relaxation": {"converged": true, "steps": 7, "energy_change_ev": -0.148, "largest_force_left_ev_per_angstrom": 0.058}, "structure_from_the_learned_potential": {"cubic_cell_side_angstrom": 10.695, "positions_angstrom": {"La": [[0.05, 2.31, 10.595], [1.426, 6.123, 0.302], [9.803, 4.515, 5.648], [6.305, 9.014, 7.665], [7.541, 3.107, 1.885], [7.217, 2.092, 8.725], [3.658, 9.043, 1.48], [0.789, 8.653, 4.123], [10.452, 0.488, 6.787], [8.63, 5.678, 9.469], [1.772, 7.401, 7.371], [4.058, 1.838, 10.407], [4.8, 5.532, 9.503], [3.677, 2.604, 6.986], [9.14, 9.153, 0.942], [6.94, 7.429, 4.088], [2.557, 5.41, 3.8], [6.854, 0.661, 4.879], [2.883, 1.322, 3.419]], "N": [[5.331, 5.412, 3.443], [4.527, 0.539, 1.759], [0.046, 8.948, 6.413], [6.442, 9.168, 1.358], [5.729, 9.12, 5.192], [10.082, 2.09, 2.306], [6.311, 6.337, 0.846], [3.119, 9.465, 3.729], [9.376, 4.716, 2.801], [2.091, 9.548, 8.884], [4.408, 0.634, 8.35]], "O": [[5.102, 8.101, 9.842], [6.535, 1.09, 0.088], [0.837, 3.693, 4.108], [7.861, 4.104, 7.468], [8.508, 3.3, 10.43], [7.578, 5.573, 5.398], [3.622, 6.273, 1.543], [1.962, 0.629, 0.363], [10.396, 10.591, 10.011], [10.459, 2.679, 7.952], [3.48, 9.306, 6.64], [8.056, 8.206, 6.264], [2.2, 3.06, 9.029], [9.731, 10.141, 2.973], [5.02, 4.017, 1.027], [7.224, 0.786, 2.535], [0.225, 4.702, 9.44], [2.299, 7.004, 5.208], [8.908, 7.563, 2.805], [5.447, 4.365, 6.081], [10.063, 6.729, 5.189], [4.333, 0.709, 5.161], [9.152, 1.421, 4.835], [9.835, 6.705, 7.744], [2.738, 6.211, 9.127], [1.195, 8.78, 0.656], [7.586, 0.376, 7.233], [9.77, 6.551, 0.674], [5.202, 3.352, 8.752], [6.345, 6.231, 7.804], [1.371, 4.522, 6.891], [7.723, 8.05, 9.908], [2.078, 0.847, 6.988], [6.465, 2.936, 4.1], [0.701, 6.599, 2.663], [3.82, 3.383, 4.465], [0.817, 0.622, 4.327], [1.128, 3.958, 1.498]], "Si": [[5.111, 5.505, 1.758], [3.042, 10.466, 7.828], [6.166, 0.175, 1.44], [6.796, 5.1, 6.722], [9.584, 7.705, 6.446], [10.083, 0.93, 3.553], [0.019, 3.634, 2.687], [6.372, 7.928, 0.18], [5.344, 4.041, 4.424], [0.944, 3.806, 8.267], [1.265, 10.038, 10.253], [9.79, 6.289, 2.326], [4.135, 9.702, 5.093]]}}, "structure_relaxed_by_dft": {"cubic_cell_side_angstrom": 10.695, "positions_angstrom": {"La": [[0.043, 2.327, 10.568], [1.455, 6.134, 0.31], [9.762, 4.417, 5.622], [6.304, 8.966, 7.636], [7.522, 3.096, 1.873], [7.194, 2.069, 8.744], [3.65, 9.082, 1.441], [0.782, 8.668, 4.087], [10.486, 0.457, 6.836], [8.648, 5.684, 9.472], [1.733, 7.388, 7.375], [4.017, 1.895, 10.425], [4.814, 5.563, 9.521], [3.709, 2.579, 6.995], [9.158, 9.128, 0.968], [6.948, 7.395, 4.069], [2.562, 5.432, 3.88], [6.915, 0.63, 4.894], [2.921, 1.293, 3.457]], "N": [[5.308, 5.415, 3.481], [4.504, 0.517, 1.696], [0.019, 8.934, 6.317], [6.441, 9.189, 1.357], [5.746, 9.108, 5.184], [10.062, 2.072, 2.29], [6.287, 6.357, 0.886], [3.142, 9.504, 3.735], [9.378, 4.695, 2.809], [1.963, 9.57, 8.796], [4.35, 0.632, 8.396]], "O": [[5.14, 8.098, 9.844], [6.542, 1.132, 0.105], [0.85, 3.659, 4.077], [7.851, 4.082, 7.475], [8.511, 3.325, 10.417], [7.577, 5.543, 5.403], [3.603, 6.246, 1.56], [1.956, 0.603, 0.313], [10.339, 10.628, 10.014], [10.508, 2.722, 7.875], [3.513, 9.301, 6.648], [8.052, 8.174, 6.198], [2.198, 3.106, 9.011], [9.594, 10.15, 3.045], [5.044, 4.026, 1.039], [7.188, 0.818, 2.536], [0.232, 4.747, 9.412], [2.325, 7.073, 5.219], [8.964, 7.554, 2.842], [5.431, 4.39, 6.115], [10.093, 6.626, 5.237], [4.402, 0.702, 5.195], [9.21, 1.472, 4.878], [9.806, 6.798, 7.79], [2.768, 6.256, 9.151], [1.12, 8.783, 0.592], [7.574, 0.332, 7.246], [9.785, 6.519, 0.701], [5.22, 3.338, 8.752], [6.391, 6.233, 7.814], [1.384, 4.628, 6.879], [7.759, 8.037, 9.966], [2.112, 0.851, 6.912], [6.48, 2.941, 4.145], [0.727, 6.568, 2.682], [3.834, 3.366, 4.486], [0.82, 0.57, 4.251], [1.098, 3.936, 1.454]], "Si": [[5.1, 5.506, 1.788], [3.016, 10.457, 7.806], [6.154, 0.19, 1.432], [6.806, 5.093, 6.734], [9.577, 7.676, 6.409], [10.064, 0.929, 3.559], [0.015, 3.61, 2.671], [6.387, 7.933, 0.202], [5.348, 4.034, 4.461], [0.961, 3.863, 8.23], [1.206, 10.047, 10.206], [9.818, 6.264, 2.354], [4.163, 9.701, 5.102]]}}, "run_times": ["a learned potential's quench at 7 K/ps in LAMMPS, 4 melts to a run, 4 runs (401 atoms): 4,186 to 4,914 s each on 4 vCPUs (AMD EPYC).", "a learned potential's quench of 6 small cells in LAMMPS (83 atoms): 253 s on 4 vCPUs (AMD EPYC).", "r²SCAN relaxation, 6 runs (78 to 83 atoms): 34 to 195 s each on 16 vCPUs (AMD EPYC, Intel Xeon).", "r²SCAN single point, 6 runs (78 to 83 atoms): 7 to 21 s each on 16 vCPUs (AMD EPYC, Intel Xeon).", "HSE06 single point, 6 runs (78 to 83 atoms): 15 to 76 s each on 16 vCPUs (AMD EPYC, Intel Xeon)."]}